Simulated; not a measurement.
{"formula": "Fr2NbOF5", "space_group": "I4mm", "property": "orbital make-up of the electronic states", "method": {"name": "r²SCAN, with Löwdin's projections of the states", "program": "our DFT code", "known_error": "In our tests on 61 crystals, our DFT code and VASP agreed within 0.05 eV on a centre and 1 point on a share nine times in ten, but another choice of orbitals often changes a share by 10 to 60% of itself, and typically moves a centre by 0.1 eV, or by 0.3 for an early metal's d and 0.7 for a metal's p."}, "notes": ["Our DFT code projects the states on free atoms' orbitals, made orthogonal by Löwdin's method, and our own script averages over energy, so counts and shares are approximate.", "A shell's centre is the mean energy of the middle 80% of its filled states, over all its element's atoms, and its marks are the means around their 10% and 90% points. Its count includes its share of the bonds, so a formally empty shell has one too.", "What a shell has below the lowest energy that is counted, as in the 2s bands of N, O and F, is left out, so its count can be short.", "Energies are from the valence-band top, and states are counted down to −12 eV. A shell may have gaps between its marks, so its centre is a mean and needn't be a level. Weight in a distant band can pull a mark far out, and the centre too.", "The shares of the highest filled and the lowest empty state are means over any states that are degenerate with them. Those within 0.3 eV can differ, since a flatter band nearby can outweigh that state.", "The rest of the states lies in shells that aren't named, such as most elements' outer s, or in no orbital, as between the atoms. Most metals' empty p shells aren't projected on, so their neighbours' counts and shares take in part of that weight.", "The values leave out spin–orbit coupling.", "The remaining notes are on the crystal's structure and ground state.", "Nearly all the compounds of Fr from which the hull is built are copies of like elements' compounds, so a missing competing phase is likelier than usual.", "In a wide-gap oxide of Ti, V, Nb, Ta, Mo or W, the gap in r²SCAN is typically 0 to 15% below the measured edge of absorption, by our tests."], "values": {"filled_shells": {"Nb 4d": {"electrons_per_atom": 2.4, "centre_eV": -3.09, "lower_mark_eV": -4.3, "upper_mark_eV": -0.4}, "O 2p": {"electrons_per_atom": 4.7, "centre_eV": -0.38, "lower_mark_eV": -2.7, "upper_mark_eV": 0.0}, "F 2p": {"electrons_per_atom": 5.6, "centre_eV": -2.16, "lower_mark_eV": -3.9, "upper_mark_eV": -0.7}}, "shares_within_0.3_eV_of_the_valence_band_top_percent": {"O 2p": 64, "F 2p": 25, "Nb 4d": 6, "the rest": 6}, "shares_within_0.3_eV_of_the_conduction_band_bottom_percent": {"Nb 4d": 75, "F 2p": 20, "the rest": 5}, "shares_of_the_highest_filled_state_percent": {"O 2p": 59, "F 2p": 32, "Nb 4d": 3, "the rest": 6}, "shares_of_the_lowest_empty_state_percent": {"Nb 4d": 74, "F 2p": 19, "the rest": 8}}, "structure": {"cell": {"a": 6.46, "c": 9.905}, "sites": [["Fr", "4b", 0, 0.5, 0], ["Nb", "2a", 0, 0, 0.2428], ["O", "2a", 0, 0, 0.0654], ["F", "2a", 0, 0, 0.4536], ["F", "8c", 0.2129, 0.2129, 0.2635]], "relaxed_in": "r²SCAN", "starting_structure": "a guess, made by putting other elements into another crystal's structure, with its cell estimated from like compounds, by learned potentials and a fit to DFT's volumes"}, "ground_state": {"method": "r²SCAN", "program": "our DFT code", "energy_above_hull_meV_per_atom": 0, "magnetic_order": "none"}, "run_times": {"this_property": ["Our DFT code, r²SCAN single point with density of states (9 atoms, 5×5×5 k-mesh, 11×11×11 k-mesh for the density of states): 34 s on 16 vCPUs (Intel Xeon)."]}}